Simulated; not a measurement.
{"series": "Reactions of Ru(EtCp)2 in the gas: abstraction at C–H", "what_changes": "the other molecule", "about": "These values are gathered from the members' own records, and the series may have further members that aren't given here. A pair of members is compared in the methods that have both. The methods disagree on it if two put it in opposite orders, each by more than any stated margin, and it's otherwise too close to tell if one is within that margin. Signs are counted likewise. A percentage is null where the mean size is within the margin. Agreement between methods doesn't show that they're right.", "quantities": [{"quantity": "the reaction's enthalpy at 298 K, in kJ/mol", "methods_and_checks": ["Single points in def2-TZVPD in PySCF, on ωB97X-D3(BJ) structures (or in a few cases ωB97X-V's) that the learned potential OrbMol-v2 proposed, with harmonic thermal terms. Each is one reaction of free molecules in the gas, which was listed by rule, and the pair may react faster in another way. Against measurements on small molecules, ωB97M-V missed three of our five marks. Its reaction enthalpies are off by 7 kJ/mol on average (8%) in 27 cases with no transition metal, which passed, and by 20 (24%) in 14 with one, which missed. Its 16 rates of abstraction are off threefold on average, which passed. Its 12 other rates are off twentyfold, and their changes between like cases by 106%, which missed. The worst are its only two of transition metals: Ti(NMe2)4 with NH3 is ten million times too slow, for no known reason, and Fe(CO)4 with H2, which changes spin, 20,000 times too fast. Its 20 activation energies are off by 7 kJ/mol (42%), which missed. In that order CCSD(T), which lacks that Ti case, is off by 6%, 16%, elevenfold, eightfold and 21%. Four more cases have no calculated rate. Nearly all the rates are of silanes and germanes, and none is of Mo, W, Ru, Rh or Ir, nor of an exchange between centres, a silylation, an addition to an oxo or a transfer of O."], "members": [{"member": "Ru(EtCp)2 + CH3 → Ru(cyclo[C(CH2CH2)CHCHCHCH])(EtCp) + CH4 (EtCp is ethylcyclopentadienyl, C7H9)", "ωB97M-V": -17.5, "PW6B95-D3(BJ)": -21.8, "PBE0-D3(BJ)": -19.1, "r²SCAN-D4": -18.9}, {"member": "Ru(EtCp)2 + CH3 → Ru(cyclo[C(CHCH3)CHCHCHCH])(EtCp) + CH4 (EtCp is ethylcyclopentadienyl, C7H9)", "ωB97M-V": -59.9, "PW6B95-D3(BJ)": -70.5, "PBE0-D3(BJ)": -65.8, "r²SCAN-D4": -68.4}, {"member": "Ru(EtCp)2 + F → Ru(cyclo[C(CH2CH2)CHCHCHCH])(EtCp) + HF (EtCp is ethylcyclopentadienyl, C7H9)", "ωB97M-V": -139.3, "PW6B95-D3(BJ)": -141.0, "PBE0-D3(BJ)": -141.6, "r²SCAN-D4": -154.2}, {"member": "Ru(EtCp)2 + F → Ru(cyclo[C(CHCH3)CHCHCHCH])(EtCp) + HF (EtCp is ethylcyclopentadienyl, C7H9)", "note": "Its own record has doubts.", "ωB97M-V": -181.7, "PW6B95-D3(BJ)": -189.7, "PBE0-D3(BJ)": -188.4, "r²SCAN-D4": -203.8}, {"member": "Ru(EtCp)2 + H → Ru(cyclo[C(CH2CH2)CHCHCHCH])(EtCp) + H2 (EtCp is ethylcyclopentadienyl, C7H9)", "ωB97M-V": -9.9, "PW6B95-D3(BJ)": -13.6, "PBE0-D3(BJ)": -8.0, "r²SCAN-D4": -27.7}, {"member": "Ru(EtCp)2 + H → Ru(cyclo[C(CHCH3)CHCHCHCH])(EtCp) + H2 (EtCp is ethylcyclopentadienyl, C7H9)", "ωB97M-V": -52.3, "PW6B95-D3(BJ)": -62.3, "PBE0-D3(BJ)": -54.7, "r²SCAN-D4": -77.3}, {"member": "Ru(EtCp)2 + OH → Ru(cyclo[C(CH2CH2)CHCHCHCH])(EtCp) + H2O (EtCp is ethylcyclopentadienyl, C7H9)", "ωB97M-V": -68.4, "PW6B95-D3(BJ)": -69.0, "PBE0-D3(BJ)": -70.8, "r²SCAN-D4": -77.3}, {"member": "Ru(EtCp)2 + OH → Ru(cyclo[C(CHCH3)CHCHCHCH])(EtCp) + H2O (EtCp is ethylcyclopentadienyl, C7H9)", "note": "Its own record has doubts.", "ωB97M-V": -110.8, "PW6B95-D3(BJ)": -117.7, "PBE0-D3(BJ)": -117.6, "r²SCAN-D4": -126.9}], "agreement": {"margin": 4.0, "all methods": {"on_each_member's_sign": {"agree": 8, "disagree": 0}, "on_each_pair's_order": {"agree": 24, "disagree": 2, "too_close_to_tell": 2}}, "PW6B95-D3(BJ) against ωB97M-V": {"on_each_member's_sign": {"agree": 8, "disagree": 0}, "on_each_pair's_order": {"agree": 27, "disagree": 0, "too_close_to_tell": 1}, "mean_difference": -5.72, "mean_absolute_difference_as_percent_of_the_mean_size": 7.2, "mean_absolute_difference_in_changes_between_members_as_percent_of_their_mean_size": 6.4}, "PBE0-D3(BJ) against ωB97M-V": {"on_each_member's_sign": {"agree": 8, "disagree": 0}, "on_each_pair's_order": {"agree": 28, "disagree": 0}, "mean_difference": -3.27, "mean_absolute_difference_as_percent_of_the_mean_size": 4.7, "mean_absolute_difference_in_changes_between_members_as_percent_of_their_mean_size": 4.9}, "r²SCAN-D4 against ωB97M-V": {"on_each_member's_sign": {"agree": 8, "disagree": 0}, "on_each_pair's_order": {"agree": 25, "disagree": 2, "too_close_to_tell": 1}, "mean_difference": -14.3, "mean_absolute_difference_as_percent_of_the_mean_size": 17.9, "mean_absolute_difference_in_changes_between_members_as_percent_of_their_mean_size": 13.1}}}, {"quantity": "the enthalpy of the fastest path's highest saddle over the free reactants at 298 K, in kJ/mol", "methods_and_checks": ["Single points in def2-TZVPD in PySCF, on ωB97X-D3(BJ) structures (or in a few cases ωB97X-V's) that the learned potential OrbMol-v2 proposed, with harmonic thermal terms. Each is one reaction of free molecules in the gas, which was listed by rule, and the pair may react faster in another way. Against measurements on small molecules, ωB97M-V missed three of our five marks. Its reaction enthalpies are off by 7 kJ/mol on average (8%) in 27 cases with no transition metal, which passed, and by 20 (24%) in 14 with one, which missed. Its 16 rates of abstraction are off threefold on average, which passed. Its 12 other rates are off twentyfold, and their changes between like cases by 106%, which missed. The worst are its only two of transition metals: Ti(NMe2)4 with NH3 is ten million times too slow, for no known reason, and Fe(CO)4 with H2, which changes spin, 20,000 times too fast. Its 20 activation energies are off by 7 kJ/mol (42%), which missed. In that order CCSD(T), which lacks that Ti case, is off by 6%, 16%, elevenfold, eightfold and 21%. Four more cases have no calculated rate. Nearly all the rates are of silanes and germanes, and none is of Mo, W, Ru, Rh or Ir, nor of an exchange between centres, a silylation, an addition to an oxo or a transfer of O."], "members": [{"member": "Ru(EtCp)2 + CH3 → Ru(cyclo[C(CH2CH2)CHCHCHCH])(EtCp) + CH4 (EtCp is ethylcyclopentadienyl, C7H9)", "ωB97M-V": 53.8, "PW6B95-D3(BJ)": 43.2, "PBE0-D3(BJ)": 39.7, "r²SCAN-D4": 40.4}, {"member": "Ru(EtCp)2 + CH3 → Ru(cyclo[C(CHCH3)CHCHCHCH])(EtCp) + CH4 (EtCp is ethylcyclopentadienyl, C7H9)", "ωB97M-V": 40.7, "PW6B95-D3(BJ)": 29.0, "PBE0-D3(BJ)": 25.3, "r²SCAN-D4": 24.4}, {"member": "Ru(EtCp)2 + H → Ru(cyclo[C(CH2CH2)CHCHCHCH])(EtCp) + H2 (EtCp is ethylcyclopentadienyl, C7H9)", "ωB97M-V": 35.4, "PW6B95-D3(BJ)": 26.0, "PBE0-D3(BJ)": 23.7, "r²SCAN-D4": 7.6}, {"member": "Ru(EtCp)2 + H → Ru(cyclo[C(CHCH3)CHCHCHCH])(EtCp) + H2 (EtCp is ethylcyclopentadienyl, C7H9)", "ωB97M-V": 23.1, "PW6B95-D3(BJ)": 11.4, "PBE0-D3(BJ)": 8.6, "r²SCAN-D4": -8.6}, {"member": "Ru(EtCp)2 + OH → Ru(cyclo[C(CH2CH2)CHCHCHCH])(EtCp) + H2O (EtCp is ethylcyclopentadienyl, C7H9)", "ωB97M-V": -8.2, "PW6B95-D3(BJ)": -18.3, "PBE0-D3(BJ)": -21.4, "r²SCAN-D4": -33.7}, {"member": "Ru(EtCp)2 + OH → Ru(cyclo[C(CHCH3)CHCHCHCH])(EtCp) + H2O (EtCp is ethylcyclopentadienyl, C7H9)", "note": "Its own record has doubts.", "ωB97M-V": -17.3, "PW6B95-D3(BJ)": -27.7, "PBE0-D3(BJ)": -31.0, "r²SCAN-D4": -45.1}], "agreement": {"margin": 4.0, "all methods": {"on_each_member's_sign": {"agree": 5, "disagree": 1}, "on_each_pair's_order": {"agree": 14, "disagree": 0, "too_close_to_tell": 1}}, "PW6B95-D3(BJ) against ωB97M-V": {"on_each_member's_sign": {"agree": 6, "disagree": 0}, "on_each_pair's_order": {"agree": 14, "disagree": 0, "too_close_to_tell": 1}, "mean_difference": -10.7, "mean_absolute_difference_as_percent_of_the_mean_size": 35.8, "mean_absolute_difference_in_changes_between_members_as_percent_of_their_mean_size": 3.2}, "PBE0-D3(BJ) against ωB97M-V": {"on_each_member's_sign": {"agree": 6, "disagree": 0}, "on_each_pair's_order": {"agree": 14, "disagree": 0, "too_close_to_tell": 1}, "mean_difference": -13.8, "mean_absolute_difference_as_percent_of_the_mean_size": 46.3, "mean_absolute_difference_in_changes_between_members_as_percent_of_their_mean_size": 4.4}, "r²SCAN-D4 against ωB97M-V": {"on_each_member's_sign": {"agree": 5, "disagree": 1}, "on_each_pair's_order": {"agree": 15, "disagree": 0}, "mean_difference": -23.8, "mean_absolute_difference_as_percent_of_the_mean_size": 79.8, "mean_absolute_difference_in_changes_between_members_as_percent_of_their_mean_size": 24.9}}}]}